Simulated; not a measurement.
{"formula": "Fr4BrCl3", "space_group": "Cmmm", "property": "Bader charges", "method": {"name": "r²SCAN+rVV10, with Bader's analysis of the density", "program": "our DFT code", "known_error": "In our tests on over 100 crystals, our DFT code's and VASP's mean charges of an element differed by 0.01 e in the median, and by about 0.3 e at most, in perchlorates, where our DFT code's match a calculation with all the electrons."}, "notes": ["A Bader charge is not an oxidation state: in a salt it's usually smaller, and in an alloy it also counts how the atoms share the space.", "Our own script averages the atoms' charges, and gives any maximum of the density on a bond between two like atoms of a non-metal or metalloid to those atoms.", "The values leave out spin–orbit coupling.", "The remaining notes are on the crystal's structure and ground state.", "Nearly all the compounds of Fr from which the hull is built are copies of like elements' compounds, so a missing competing phase is likelier than usual.", "The gap of a halide in r²SCAN+rVV10 is typically 25 to 35% too narrow, by our tests.", "With spin–orbit coupling a gap in r²SCAN+rVV10 is usually too narrow, so it needn't be nearer the real one than the gap without."], "values": {"mean_charges_e": {"Fr": 0.86, "Br": -0.84, "Cl": -0.87}, "mean_basin_volumes_Å3": {"Fr": 45.4, "Br": 46.9, "Cl": 40.1}}, "structure": {"cell": {"a": 10.105, "b": 14.291, "c": 5.052}, "sites": [["Fr", "4g", 0.2413, 0, 0], ["Fr", "4j", 0, 0.2458, 0.5], ["Br", "2c", 0.5, 0, 0.5], ["Cl", "2d", 0, 0, 0.5], ["Cl", "4e", 0.25, 0.25, 0]], "relaxed_in": "r²SCAN+rVV10", "starting_structure": "a guess, made by putting other elements into another crystal's structure, with its cell estimated from like compounds, by learned potentials and a fit to DFT's volumes"}, "ground_state": {"method": "r²SCAN+rVV10", "program": "our DFT code", "energy_above_hull_meV_per_atom": 52, "magnetic_order": "none"}, "notes_on_the_results": {"notes": ["The basins leave out 4% of the cell, where the density is under 0.001 electrons per bohr³."]}, "run_times": {"this_property": ["Our DFT code, r²SCAN+rVV10 single point with Bader charges (8 atoms, 120 k-points): 57 s on 4 vCPUs (Intel Xeon)."]}}